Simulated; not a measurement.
{"formula": "Cs2TcP2", "space_group": "Ibam", "property": "magnetic ground state among collinear orders", "method": {"name": "r²SCAN+rVV10", "program": "dft", "known_error": "On metals with no moment on V to Ni or in an f shell in our tests, it told rightly whether a magnet has a net moment or is an antiferromagnet in 4 of 7, gave moments to 7 of 18 that have no magnetic order, and made weak magnets' moments several times too large. Its competing phases and elements may have used any of our builds. Put on one zero, their energies agreed within 0.13 meV per atom in nine of ten, but about one magnetic run in fifty ended in another state."}, "notes": ["The moments are spins alone, and a site's is that within a sphere whose radius is about 0.4 of its atom's shortest bond.", "The polarisation is averaged over about 0.1 eV."], "caution": "Some of these results are doubtful; see the notes after them.", "values": {"magnetic_order": "ferromagnetic", "kind_of_order_is_decided_in_this_method": false, "net_moment_μB_per_formula_unit": 0.2, "magnetisation_T": 0.015, "site_moments_μB": {"Tc": 0.11}, "spin_polarisation_at_fermi_level_percent": 29}, "structure": {"cell": {"a": 7.674, "b": 13.972, "c": 6.033}, "sites": [["Cs", "8j", 0.1519, 0.345, 0], ["Tc", "4a", 0, 0, 0.25], ["P", "8j", 0.1593, 0.0874, 0]], "relaxed_in": "r²SCAN+rVV10", "starting_structure": "a guess, made by putting other elements into another crystal's structure, and relaxing or resizing it with learned potentials"}, "ground_state": {"method": "r²SCAN+rVV10", "program": "dft", "energy_above_hull_meV_per_atom": 0}, "notes_on_the_results": {"notes": ["The magnetic order is undecided, since the lowest states are too close to rank with confidence. The values are for one of them. DFT often gives a metal weak moments that the real one lacks, so this one's may not be real.", "This is the lowest state found from seven collinear starts. With the full k-points, and relaxed only where that promised a gain, the best other state, which has no moments, lies 1.2 meV per Tc higher."]}}